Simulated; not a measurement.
{"formula": "Ra3OsO6", "space_group": "I4/m", "property": "orbital make-up of the electronic states", "method": {"name": "r²SCAN, with Löwdin's projections of the states", "program": "our DFT code", "known_error": "In our tests on 61 crystals, our DFT code and VASP agreed within 0.05 eV on a centre and 1 point on a share nine times in ten, but another choice of orbitals often changes a share by 10 to 60% of itself, and typically moves a centre by 0.1 eV, or by 0.3 for an early metal's d and 0.7 for a metal's p."}, "notes": ["Our DFT code projects the states on free atoms' orbitals, made orthogonal by Löwdin's method, and our own script averages over energy, so counts and shares are approximate.", "A shell's centre is the mean energy of the middle 80% of its filled states, over all its element's atoms, and its marks are the means around their 10% and 90% points. Its count includes its share of the bonds, so a formally empty shell has one too.", "What a shell has below the lowest energy that is counted, as in the 2s bands of N, O and F, is left out, so its count can be short.", "Energies are from the Fermi level, and states are counted down to −12 eV. A shell may have gaps between its marks, so its centre is a mean and needn't be a level. Weight in a distant band can pull a mark far out, and the centre too.", "Densities of states are of both spins, and are converged to about 5%, except beside narrow peaks and in dips. Those at the Fermi level are averaged over about 0.1 eV, so beside a steep edge they take in its tail.", "The rest of the states lies in shells that aren't named, such as most elements' outer s, or in no orbital, as between the atoms. Most metals' empty p shells aren't projected on, so their neighbours' counts and shares take in part of that weight.", "The empty d shell of Ra is projected on for the shares, and not for the counts.", "The d shell of Ra is wide enough to take in part of the neighbours' states, so its weight at the Fermi level can be too high.", "These states are calculated without spin–orbit coupling, which would split Os 5d.", "The remaining notes are on the crystal's structure and ground state.", "Nearly all the compounds of Ra from which the hull is built are copies of like elements' compounds, so a missing competing phase is likelier than usual.", "Without a U, r²SCAN can turn an insulating oxide or halide with moments into a metal.", "The magnetic orders were compared without spin–orbit coupling, which is strong on Os, and can change which is lowest.", "r²SCAN can give a metal moments that are too large, or that the real one lacks, and can choose the wrong order."], "caution": "The crystal's structure or ground state is in some doubt; see the notes after the results.", "structure": {"cell": {"a": 6.221, "c": 9.203}, "sites": [["Ra", "2a", 0, 0, 0], ["Ra", "4d", 0, 0.5, 0.25], ["Os", "2b", 0, 0, 0.5], ["O", "4e", 0, 0, 0.2844], ["O", "8h", 0.2277, 0.3596, 0]], "relaxed_in": "r²SCAN", "starting_structure": "a guess, made by putting other elements into another crystal's structure, with its cell estimated from like compounds, by learned potentials and a fit to DFT's volumes"}, "values": {"filled_shells": {"Os 5d": {"electrons_per_atom": 5.0, "centre_eV": -5.11, "lower_mark_eV": -6.3, "upper_mark_eV": -0.2}, "O 2p": {"electrons_per_atom": 5.1, "centre_eV": -3.2, "lower_mark_eV": -6.2, "upper_mark_eV": -1.6}}, "states_at_the_fermi_level_per_eV_per_atom": null, "mean_states_per_eV_per_atom_in_ranges_from_the_fermi_level": {"−1.5 to 0 eV": 0.13, "−0.3 to 0 eV": 0.62, "0 to 0.3 eV": 0.088, "0 to 1.5 eV": 0.27}, "shares_at_the_fermi_level_percent": {"Os 5d": 45, "O 2p": 44, "Ra 6d": 7, "the rest": 3}, "states_at_the_fermi_level_per_eV_per_atom_of_its_element": null}, "ground_state": {"method": "r²SCAN", "program": "our DFT code", "energy_above_hull_meV_per_atom": 19, "magnetic_order": "antiferromagnetic"}, "notes_on_the_results": {"notes": ["No value is given for the states at the Fermi level, since the states vary too steeply with energy there for an average to describe them.", "Within 1.5 eV of the Fermi level the density of states, per eV and atom and averaged over about 0.1 eV, is highest (0.74) at +1.35 eV. It stays above half of that from +1.23 to +1.48 eV. Unaveraged, it is under 0.002, as in a gap or a very light band, from about −1.50 to −0.45 eV.", "The remaining notes are on the crystal's structure and ground state.", "The Os ions lie on a symmetry axis and, by a rough count from the net moment, may have their d level partly filled. Uniform strains that split it led to no clearly lower state, but no run started from a Jahn–Teller distortion that alternates from ion to ion. So r²SCAN could have missed a gap that needs such a distortion, or an order of the orbitals or charges."]}, "run_times": {"this_property": ["Our DFT code, r²SCAN single point with density of states, 2 runs (20 atoms, 144 k-points, 847-point k-mesh for the density of states, spin-polarised): 45 to 88 s each on 16 vCPUs.", "Of these, the runs added for the analysis of the shells (methods run: r²SCAN) used 23 vCPU-minutes.", "Of these, the runs added for the analysis of the Fermi level (methods run: r²SCAN) used 12 vCPU-minutes.", "A calculation may also rest on runs that weren't added for it."]}}